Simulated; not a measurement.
{"property": "nucleation of a metal on a surface: a small cluster, flat against heaped", "metal": "Pt", "atoms": 2, "substrate": "bare β-Mo₂N(001)", "series": ["Pt clusters on bare β-Mo₂N(001), by the number of atoms", "Clusters of 2 atoms on bare β-Mo₂N(001), by the metal", "Clusters of 2 Pt atoms, by the substrate"], "slab": "The slab was cut from the bulk crystal, with 4 atomic layers. The lowest 2 are held at the bulk's places. Its cell has 96 atoms. In r²SCAN+rVV10 this slab is slightly lower with weak magnetic moments, which may be an artefact of the functional.", "method": "Plane-wave PAW DFT, with a dipole correction, a 3×3 k-mesh and 0.15 eV of Gaussian smearing, from which the energies are extrapolated to none. PBEsol (cutoff 510 eV) chose the structures. r²SCAN+rVV10 (570 eV) and RPBE (510 eV) relaxed those again wherever they give a value, with no wider search. All are on r²SCAN+rVV10's lattice. In the DFT code each final energy had a search for lower electronic states with collinear spins, which doesn't try every magnetic order. There is no spin–orbit, zero-point or thermal term, and no vibrations were calculated. The free atom is in each method's lowest state, which needn't be the real atom's.", "search": "The learned potentials PET-MAD-S v1.6.0 and PET-OMat-S v1.0.0 (with D3) and a third one relaxed 350 random, grown and altered starts, and any that split or came within 4.3 Å of its periodic image was dropped. PBEsol at 450 eV on a 2×2 k-mesh shifted off Γ began to relax 12 of their low structures, and went on with 10, of which 4 had the full settings. A potential also chose some of the relaxations' steps, but every structure here ends on DFT's own forces (at most 0.06 eV/Å, or 0.08 in the other relaxed methods).", "definitions": "A cluster is heaped if an atom sits on top of others, or stands over 1.2 Å above one and clearly further from the slab, so an upright one counts. Any other is called flat, and can be tilted, puckered or even three-dimensional. Either may be a saddle. One under which a bond of the slab has parted counts apart, as reacted. Reactions, alloying and defects weren't searched for. But for their difference, the energies are of the lower of flat and heaped, and a positive binding is a gain.", "known_errors": "This method missed our own marks against measurements. In r²SCAN+rVV10, dimers' binding on metals had a median error of 47% (0.09 eV; always guessing the measured median gives 34%), too strong in 6 of 14, with the right sign in 10 of 11 changes over 0.1 eV. Lone atoms' binding, nearly all on metals, had a median error of 26% (0.53 eV; always guessing the measured median gives 15%), too strong in 21 of 26, with the right sign in 48 of 62 changes over 0.1 eV. Whether the flat cluster of six is the lower gave the observed wetting in 50 of 59 pairs, and wrongly said 'wets' in 9 and 'does not wet' in 0, while guessing that metals alone are wetted gets 50. No nitride, silica or passivated face was among these. A search of twice the effort from another seed, on 25 random pairs of this sort, ended over 0.1 eV lower for 8 of 129 structures and as much higher for 1 (by at most 1.2 eV, or 11% of that one's binding against free atoms). It found 6 forms that the first hadn't, and missed 3. With a denser mesh (and a metal one layer thicker) or a wider sheet, the binding per atom of 12 clusters of four against free atoms moved by at most 0.09 eV (2%). Heaped less flat moved by at most 0.11 eV (10% of its mean size), but for one case whose new search missed the lowest heap, by 2.0 eV.", "doubts": ["Some of these results are doubtful; see the notes after them."], "energies_eV": {"heaped less flat, for the whole cluster (positive if flat is lower)": {"PBEsol": 1.16, "r²SCAN+rVV10": 1.22, "RPBE": 0.69}, "binding per atom, against lone adatoms": {"PBEsol": -0.8, "r²SCAN+rVV10": -0.74, "RPBE": -0.78}, "binding of the last atom, against a lone adatom": {"PBEsol": -1.59, "r²SCAN+rVV10": -1.48, "RPBE": -1.56}, "energy per atom over the bulk metal": {"PBEsol": 0.78, "r²SCAN+rVV10": 0.72, "RPBE": 0.48}, "binding per atom, against free atoms": {"PBEsol": 5.63, "r²SCAN+rVV10": 5.39, "RPBE": 4.35}}, "agreement_on_the_sign": {"heaped less flat, for the whole cluster (positive if flat is lower)": "all 3 methods agree", "binding per atom, against lone adatoms": "all 3 methods agree"}, "changes_of_form": ["Of the flat structures that PBEsol followed, 1 reacted with the surface and 5 fell apart. So the one that is given may be barely stable, or a saddle."], "reacted_over_the_lowest_intact_in_PBEsol_eV": -1.29, "structures_in_PBEsol": {"surface_cell_ang": [[12.01, 0.0], [0.0, 12.01]], "flat": {"shape": "a line", "raised_atoms": 0, "distances_between_neighbours_ang": [2.46], "each_atom's_nearest_in_the_slab_ang": ["Mo 2.55, Mo 2.56, N 2.63", "Mo 2.55, Mo 2.56, N 2.64"], "heights_over_the_clean_slab's_highest_atom_but_H_ang": [1.75, 1.76], "largest_move_of_a_slab_atom_but_H_ang": 0.14, "bader_charge_e": -0.8, "atoms'_Hirshfeld_moments_muB": [0.0, 0.0], "moment_of_the_cell_muB": 0.0, "work_function_eV": 4.17, "binding_within_the_cluster_lifted_off_and_frozen_eV": 3.94, "binding_of_that_frozen_cluster_to_the_slab_eV": 7.32, "distance_to_its_periodic_image_ang": 9.6, "atoms_from_its_middle_ang": ["Pt -0.05 -1.23 0.00", "Pt 0.05 1.23 0.00"], "nearest_slab_atoms_ang": ["Mo -1.47 -1.48 -2.11", "Mo 1.47 1.49 -2.10", "Mo 1.54 -1.43 -2.00", "Mo -1.54 1.44 -2.00", "N 0.02 -3.09 -1.86", "N -0.02 3.09 -1.86"]}, "heaped": {"shape": "a line", "raised_atoms": 1, "distances_between_neighbours_ang": [2.33], "each_atom's_nearest_in_the_slab_ang": ["Mo 4.47", "Mo 2.64, Mo 2.64, Mo 2.67, Mo 2.67"], "heights_over_the_clean_slab's_highest_atom_but_H_ang": [3.71, 1.38], "largest_move_of_a_slab_atom_but_H_ang": 0.09, "bader_charge_e": -0.95, "atoms'_Hirshfeld_moments_muB": [0.0, 0.0], "moment_of_the_cell_muB": 0.0, "work_function_eV": 4.6, "binding_within_the_cluster_lifted_off_and_frozen_eV": 4.18, "binding_of_that_frozen_cluster_to_the_slab_eV": 5.93, "distance_to_its_periodic_image_ang": 12.0, "atoms_from_its_middle_ang": ["Pt 0.00 0.01 1.16", "Pt 0.00 -0.01 -1.16"], "nearest_slab_atoms_ang": ["Mo -1.47 1.46 -2.80", "Mo 1.47 -1.48 -2.80", "Mo 1.46 1.45 -2.86", "Mo -1.46 -1.47 -2.86", "N 0.00 3.04 -2.58", "N 3.05 -0.01 -2.58", "N -3.04 0.00 -2.58", "N 0.01 -3.06 -2.58"]}, "reacted": {"shape": "a line", "distances_between_neighbours_ang": [2.62], "each_atom's_nearest_in_the_slab_ang": ["N 1.99", "Mo 2.62, Mo 2.64, Mo 2.71, Mo 2.80"], "heights_over_the_clean_slab's_highest_atom_but_H_ang": [1.07, 1.38], "slab_bonds_parted": {"Mo–N": 3}, "largest_move_of_a_slab_atom_but_H_ang": 2.0, "bader_charge_e": -1.17, "atoms'_Hirshfeld_moments_muB": [0.0, 0.0], "moment_of_the_cell_muB": 0.0, "work_function_eV": 4.31, "distance_to_its_periodic_image_ang": 9.4, "atoms_from_its_middle_ang": ["Pt -1.30 0.00 -0.16", "Pt 1.30 0.00 0.16"], "nearest_slab_atoms_ang": ["N -3.29 0.04 -0.21", "Mo 0.08 -1.58 -1.57", "Mo 0.13 1.71 -1.45", "Mo 2.92 -1.41 -1.49", "Mo -3.25 1.46 -1.50", "Mo 2.92 1.48 -1.57", "Mo -3.29 -1.51 -1.42", "Mo -1.58 0.00 -3.32", "N 1.51 -3.07 -1.28"]}}, "lone_adatom": {"binding_against_the_free_atom_eV": {"PBEsol": 6.43, "r²SCAN+rVV10": 6.12, "RPBE": 5.13}, "in_PBEsol": {"each_atom's_nearest_in_the_slab_ang": ["Mo 2.67, Mo 2.67, Mo 2.72, Mo 2.72"], "heights_over_the_clean_slab's_highest_atom_but_H_ang": [1.44], "largest_move_of_a_slab_atom_but_H_ang": 0.08, "bader_charge_e": -0.73, "atoms'_Hirshfeld_moments_muB": [0.0], "moment_of_the_cell_muB": 0.0, "work_function_eV": 4.05}}, "free_atom's_unpaired_electrons": {"PBEsol": 2.0, "r²SCAN+rVV10": 2.0, "RPBE": 2.0}, "bulk_metal_cohesive_energy_eV": {"PBEsol": 6.41, "r²SCAN+rVV10": 6.11, "RPBE": 4.83}, "clean_slab_in_PBEsol": {"work_function_eV": 3.91}, "notes_on_the_results": {"doubts": ["With 2 Pt a reacted structure lies lower in PBEsol, so the intact ones that the energies use are only metastable.", "The program questioned the state or energy of the free atom in PBEsol (fractionally_occupied_shell).", "The clean slab is magnetic in r²SCAN+rVV10, which may be an artefact, and the energies there include whatever of that magnetism the metal quenches."]}, "run_times": ["relaxations with a learned potential, and not DFT, 4 runs (97 to 98 atoms): 1 to 13 s each on one shared H100.", "search for a cluster's structures on the learned potential PET-MAD-S v1.6.0, 2 runs (97 to 98 atoms): 354 to 597 s each on 8 vCPUs (AMD EPYC).", "search for a cluster's structures on the learned potential PET-OMat-S v1.0.0, 2 runs (97 to 98 atoms): 190 to 530 s each on 8 vCPUs (AMD EPYC).", "PBEsol points of a first look at a cluster, in the DFT code, 4 runs (97 to 98 atoms): 83 to 184 s each on 8 vCPUs (AMD EPYC, AMD EPYC 9755).", "PBEsol points of a first look at a cluster (first steps chosen on PET-MAD-S v1.6.0, corrected to them), in the DFT code, 5 runs (97 to 98 atoms): 120 to 359 s each on 8 vCPUs (AMD EPYC, AMD EPYC 9755, Intel Xeon).", "PBEsol points of a first look at a cluster (first steps chosen on PET-OMat-S v1.0.0, corrected to them), in the DFT code, 6 runs (97 to 98 atoms): 109 to 297 s each on 8 vCPUs (AMD EPYC, AMD EPYC 9755, Intel Xeon).", "PBEsol points that relax a cluster (first steps chosen on PET-OMat-S v1.0.0, corrected to them), in the DFT code, 4 runs (98 atoms): 495 to 1,804 s each on 8 vCPUs (AMD EPYC, AMD EPYC 9755, Intel Xeon).", "PBEsol points that relax a cluster (first steps chosen on PET-MAD-S v1.6.0, corrected to them), in the DFT code, 2 runs (98 atoms): 572 to 740 s each on 8 vCPUs (Intel Xeon).", "PBEsol points that relax a cluster, with the search for lower states (first steps chosen on PET-MAD-S v1.6.0, corrected to them), in the DFT code (98 atoms): 632 s on 32 vCPUs (AMD EPYC 9755).", "PBEsol points that relax a cluster, with the search for lower states (first steps chosen on PET-OMat-S v1.0.0, corrected to them), in the DFT code, 2 runs (97 to 98 atoms): 521 to 758 s each on 32 vCPUs (AMD EPYC 9755).", "PBEsol points that relax a cluster, with the search for lower states, in the DFT code, 2 runs (98 atoms): 427 to 488 s each on 32 vCPUs (AMD EPYC).", "r²SCAN+rVV10 points that relax a cluster, with the search for lower states, in the DFT code (98 atoms): 1,640 s on 32 vCPUs (AMD EPYC).", "RPBE points that relax a cluster, with the search for lower states, in the DFT code (98 atoms): 764 s on 32 vCPUs (AMD EPYC 9755).", "PBEsol single points of a cluster lifted off its slab, with the search for lower states, in the DFT code, 2 runs (2 atoms): 23 to 93 s each on 8 vCPUs (AMD EPYC 9755, Intel Xeon).", "r²SCAN+rVV10 points that relax a cluster, with the search for lower states (first steps chosen on PET-MAD-S v1.6.0, corrected to them), in the DFT code (98 atoms): 1,666 s on 32 vCPUs (AMD EPYC 9755).", "RPBE points that relax a cluster, with the search for lower states (first steps chosen on PET-MAD-S v1.6.0, corrected to them), in the DFT code (98 atoms): 521 s on 32 vCPUs (Intel Xeon).", "r²SCAN+rVV10 relaxation of a clean slab (96 atoms): 4,029 s on 16 vCPUs (AMD EPYC).", "PBEsol relaxation of a clean slab, 2 runs (96 atoms): 168 to 531 s each on 16 vCPUs (AMD EPYC).", "test of whether clusters break a slab's bonds, on the learned potential PET-MAD-S v1.6.0 (100 atoms): 173 s on 4 vCPUs (Intel Xeon).", "test of whether clusters break a slab's bonds, on the learned potential PET-OMat-S v1.0.0 (100 atoms): 125 s on 4 vCPUs (Intel Xeon).", "drawing of a cluster's random starts, 14 runs (97 to 102 atoms): 2 to 5 s each on 4 vCPUs (AMD EPYC, Intel Xeon).", "r²SCAN+rVV10 points that relax a cluster, with the search for lower states (first steps chosen on PET-OMat-S v1.0.0, corrected to them), in the DFT code (97 atoms): 1,544 s on 32 vCPUs (Intel Xeon).", "RPBE relaxation of a clean slab, 2 runs (96 atoms): 236 to 641 s each on 16 vCPUs (AMD EPYC).", "RPBE points that relax a cluster, with the search for lower states (first steps chosen on PET-OMat-S v1.0.0, corrected to them), in the DFT code (97 atoms): 693 s on 32 vCPUs (AMD EPYC 9755).", "PBEsol single point of a clean slab, with the search for lower states, in the DFT code (96 atoms): 425 s on 16 vCPUs (AMD EPYC).", "PBEsol states of a free atom in the DFT code (1 atoms): 22 s on 8 vCPUs (AMD EPYC).", "PBEsol relaxation of a bulk metal in the DFT code (1 atoms): 7 s on 8 vCPUs (AMD EPYC).", "single point of the clean slab, with no result as it ran out of memory: 341 s on 16 vCPUs (AMD EPYC).", "r²SCAN+rVV10 single point of a clean slab, with the search for lower states, in the DFT code (96 atoms): 1,098 s on 32 vCPUs (AMD EPYC).", "r²SCAN+rVV10 states of a free atom in the DFT code (1 atoms): 323 s on 8 vCPUs (AMD EPYC).", "r²SCAN+rVV10 relaxation of a bulk metal in the DFT code (1 atoms): 10 s on 8 vCPUs (AMD EPYC).", "RPBE single point of a clean slab, with the search for lower states, in the DFT code (96 atoms): 553 s on 16 vCPUs (AMD EPYC).", "RPBE states of a free atom in the DFT code (1 atoms): 31 s on 8 vCPUs (AMD EPYC).", "RPBE relaxation of a bulk metal in the DFT code (1 atoms): 9 s on 8 vCPUs (AMD EPYC)."]}